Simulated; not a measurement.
{"what": "One Kr atom of 50 eV hits fluorinated monoclinic HfO₂(-111), with 18.3 F per nm², along the normal, as an ion from a plasma would", "aimed_at": "point 1 of an evenly scattered sequence", "series": "Other records change one of the energy, the projectile, the angle, the aim and the surface.", "method": "Born–Oppenheimer dynamics on r²SCAN forces from plane-wave PAW DFT in VASP, at a cutoff of 400 eV, with the PAW files F_GW_new, Hf_sv_GW, O_GW_new and Kr_GW, the Γ point, Gaussian smearing of 0.08 eV and no dipole correction. Our script moved the atoms by velocity Verlet, with a varying time step. The slab was relaxed in r²SCAN, to forces of 0.04 eV/Å, and starts at rest, with no thermal or zero-point motion. The Kr arrives as a neutral atom with 50 eV far from the surface, and stands for an ion that has been neutralised on its way in. The atoms at the slab's back are on weak springs, with friction and a mass of at least 16 daltons, so that they take up the shock as a deep solid would. Atoms over 4.6 Å to the side of the first contact have a weaker friction, which takes up what would have spread sideways, unless the projectile has touched them or they're off their sites. Spin-polarised states are tried as atoms come loose. They're also tried every 70 steps while a bond is broken. From 433 fs on, up to 32 more trials come every four steps while a recoil of B, C, N, O, S, Se, Mo or W that has been torn from its bonds has no moment, or has come back with a high spin (when a lower one is tried), and up to 20 of them every ten steps while a bond is broken and there's no spin. A torn recoil counts as loose. If a trial's state is lower, and the atom or group that gains the moment is loose, that gets the difference back as motion, having been pulled back by too high a state. Otherwise the difference is lost. Whatever comes clear of the slab is taken out of the cell, and its energy is corrected for the rest of its way by calculating it and the slab apart. The run ends 60 fs after the last atom had 1 eV or was on its way out, or at a limit of time or steps. It goes on for up to 510 fs after the hardest collision while a halogen, or a projectile heavier than He, is driven in and most of the energy is potential, since it may then rebound. This one first stopped at 480 fs, and was continued in case a displaced atom had been slow only at its turning point. If a bond has changed, an atom other than H is over 2 Å from its place, or the slab has gained or lost an atom, it's then relaxed with its back held, which is a sudden quench.", "surface": "The slab was cut from the bulk crystal, with 3 trilayers, of which the lowest is held. Some of the top layer's O were each exchanged for two F, at places that were sought with the learned potential PET-MAD and ranked in r²SCAN+rVV10. That layer is an oxyfluoride, with about a quarter of the F below the surface. Its back has the same ending, which is held too. The cell is Hf₃₆O₄₈F₄₈, over 131 Å², and 10.8 Å thick. Here only 45 atoms count as its back, and the rest are free.", "known_errors": "This is one trajectory, and no yield or mean. The first collision changes smoothly with the aim and the energy, but what leaves and what damage stays can change wholly with a shift of a few tenths of an Å, as a real surface's vibrations would bring. The surface is undamaged, where one under a plasma is soon disordered. The electrons stay in their ground state, so an ion's neutralisation energy and any heating of the electrons are left out. Along the part of its path that lies no more than 1 Å outside the slab, Lindhard and Scharff's formula puts the projectile's loss to them at 3.6 eV (7% of its energy), which is only a rough guide for so slow an atom, and ignores the slab's gap, which should lessen it. The usual cells' sizes and frictions were tested with the learned potential NEP89 and a ZBL repulsion, on 780 impacts of Ar at 25 to 75 eV on 13 surfaces, against cells of about 800 to 1,500 atoms, which for the amorphous ones were wider but no deeper. The projectile's fate was the same in 97%, and the energy that it kept differed by a mean 0.4% of the impact's. Where either cell lost an atom off its top, both lost as many in about 70%. The counts of broken bonds differed by 28% of their mean. This sort of impact hasn't been checked against measurements.", "depths": "Depths count down from the host's top, which is the highest atom of its own elements in the slab at rest, outside any loose molecule, and are negative above that. Bonds are judged by distance.", "first_atoms_near_the_line_of_flight_in_r²SCAN": [{"atom": "F", "depth_Å": -0.96, "off_the_line_by_Å": 1.14, "bonded_to": "2 Hf", "its_shortest_bond_Å": 2.0, "Bader_charge_e": -0.71}, {"atom": "Hf", "depth_Å": 0.48, "off_the_line_by_Å": 1.3, "bonded_to": "3 O and 4 F", "its_shortest_bond_Å": 1.96, "Bader_charge_e": 2.69}, {"atom": "O", "depth_Å": 0.09, "off_the_line_by_Å": 1.92, "bonded_to": "3 Hf", "its_shortest_bond_Å": 1.96, "Bader_charge_e": -1.25}, {"atom": "F", "depth_Å": 1.08, "off_the_line_by_Å": 0.93, "bonded_to": "3 Hf", "its_shortest_bond_Å": 2.13, "Bader_charge_e": -0.78}], "outcome_in_r²SCAN": "The Kr is reflected, and keeps 3.49 eV (7.0% of its energy). Nothing else leaves within 550 fs. Once relaxed, atoms of the slab that have moved by over 1 Å: 1 F (it began 1.8 Å above the host's top). The furthest move is 1.08 Å. Bonds between its remaining atoms that are broken: 2 Hf–O and 1 Hf–F. New ones: 1 Hf–F (2.29 Å).", "the_trajectory_in_r²SCAN": {"fs": 550, "steps": 205, "the_projectile's_greatest_depth_Å": 0.33, "its_closest_approaches_Å": {"F": 1.76, "Hf": 1.86, "O": 2.02}, "what_came_clear": [{"what": "Kr", "through": "the top", "clear_after_fs": 283, "kinetic_energy_far_away_eV": 3.49, "degrees_from_the_normal": 12, "turned_by_degrees": 168, "cost_of_the_rest_of_its_way_when_taken_out_eV": 0.04}], "greatest_kinetic_energy_of_one_of_the_slab's_atoms_eV": {"O": {"in_the_trajectory": 1.56, "from_a_head-on_collision_of_two_free_atoms": 26.92}, "Hf": {"in_the_trajectory": 6.25, "from_a_head-on_collision_of_two_free_atoms": 43.48}, "F": {"in_the_trajectory": 7.3, "from_a_head-on_collision_of_two_free_atoms": 30.13}}, "where_the_energy_is_at_the_end_eV": {"the_motion_of_all_that_left": 3.49, "the_motion_of_all_that_stayed": 9.5, "potential_energy": 14.34, "taken_up_by_friction": 23.62, "lost_by_the_total's_error": -0.95}, "some_steps": {"columns": ["fs", "the projectile's depth, Å", "its kinetic energy, eV", "its nearest atom, Å", "the slab's kinetic energy, eV", "the potential energy, eV"], "rows": [[1.2, -4.1, 50.02, "F 3.34", 0.0, -0.02], [7.3, -3.45, 49.9, "F 2.74", 0.0, 0.11], [13.4, -2.8, 48.61, "F 2.19", 0.05, 1.36], [19.6, -2.15, 42.87, "F 1.80", 1.39, 5.78], [26.4, -1.52, 34.88, "F 1.89", 7.24, 7.88], [34.1, -0.89, 25.19, "Hf 1.97", 6.78, 18.17], [39.3, -0.54, 17.02, "Hf 1.86", 12.37, 20.73], [44.7, -0.28, 13.16, "Hf 1.95", 17.79, 19.14], [97.2, 0.22, 0.91, "F 2.32", 19.09, 29.01], [160.2, -0.9, 2.45, "O 2.54", 13.11, 29.83], [232.2, -2.79, 3.52, "F 3.04", 17.63, 19.98], [274.2, -3.96, 3.54, "F 3.72", 14.66, 20.96], [316.2, null, null, null, 16.2, 17.4], [522.7, null, null, null, 11.43, 13.17]]}}, "the_hardest_collision": {"about": "The step with the greatest force on the projectile, before anything had left. Its potential energy counts from the slab at rest and the projectile far away, and is a single point in each method on r²SCAN's structures.", "fs": 39.3, "depth_Å": -0.54, "nearest_atom": "Hf", "distance_Å": 1.86, "r²SCAN_force_eV_per_Å": 36.4, "the_projectile's_kinetic_energy_eV": 17.02, "potential_energy_eV": {"r²SCAN": 20.73, "r²SCAN+rVV10": 20.41, "PBEsol": 19.52, "RPBE": 21.92}, "the_methods'_spread": "2.40 eV, which is 5% of the impact's energy"}, "afterwards": {"about": "The slab was relaxed in r²SCAN to forces of 0.04 eV/Å, which can leave a few tenths of an eV of strain. The lasting energy is that of this slab, and of each atom or group that was taken out, relaxed and at rest, over the untouched slab's and the free projectile's. The other methods' are single points on r²SCAN's structures.", "lasting_energy_eV (negative is downhill)": {"r²SCAN": 0.34, "r²SCAN+rVV10": 0.41, "PBEsol": 0.39, "RPBE": -0.08}, "methods_on_its_sign": "too near zero to tell", "starting_places_with_no_like_atom_within_1_Å": "1 F", "the_furthest_moves_of_over_1_Å": ["F from 5.25 -0.15 1.78 to 6.18 0.16 1.33"]}, "starting_structure": {"about": "36 atoms at and beneath the first contact, relaxed in r²SCAN. All places are in Cartesian Å, with x and y from the aim, and z from the host's top. The line of flight crosses x = y = 0 at z = 3.78.", "cell": [[11.87, 0.0, 0.0], [-4.945, 11.033, 0.0], [0.0, 0.0, 24.8]], "r²SCAN_gap_on_these_k-points_eV": 5.22, "atoms": ["F -0.35 3.53 1.78", "F -1.01 -3.82 1.78", "F 1.84 -3.21 1.19", "F -3.76 0.47 1.19", "F 0.22 -1.12 0.96", "F 2.80 -0.61 0.89", "F -2.80 3.07 0.89", "F 1.07 1.84 0.64", "F -2.29 -2.15 0.33", "F 3.97 1.53 0.33", "Hf -0.69 3.01 0.00", "Hf -1.35 -4.34 0.00", "O -1.52 1.18 -0.09", "O 4.09 -2.50 -0.09", "Hf 1.99 -2.06 -0.30", "Hf -3.61 1.62 -0.29", "Hf -1.10 -0.69 -0.48", "F -0.04 -2.76 -0.73", "F 0.62 4.60 -0.72", "Hf 2.21 1.47 -0.98", "Hf -4.06 -2.20 -0.98", "F 0.90 -0.24 -1.08", "O -3.17 -0.35 -1.21", "O 3.09 3.33 -1.21", "O 3.35 -0.26 -1.43", "O -2.25 3.42 -1.43", "O 0.46 2.26 -1.71", "O -1.10 -1.10 -2.42", "O 1.71 -2.06 -2.73", "O 2.50 1.56 -3.08", "Hf -2.79 -0.16 -3.35", "O -1.51 1.39 -3.54", "Hf 2.99 -0.50 -3.55", "Hf 0.44 2.02 -3.77", "Hf -0.03 -2.00 -3.97", "O 0.94 -0.04 -4.25"]}, "run_times": ["r²SCAN relaxation in VASP (132 atoms): 1,731 s on 32 vCPUs (AMD EPYC).", "single points of a free atom or molecule in VASP, in several spin states (r²SCAN) (1 atoms): 33 s on 16 vCPUs (AMD EPYC).", "a leg of a r²SCAN trajectory in VASP, 4 runs (133 atoms): 3,392 to 7,285 s each on 32 vCPUs (AMD EPYC, Intel Xeon).", "r²SCAN relaxation in VASP, after an impact, 2 runs (132 atoms): 6,065 to 6,748 s each on 32 vCPUs (AMD EPYC, Intel Xeon).", "single points in VASP (r²SCAN, r²SCAN+rVV10, PBEsol, RPBE), 3 runs (132 to 133 atoms): 383 to 613 s each on 32 vCPUs (AMD EPYC, Intel Xeon).", "single points of a free atom or molecule in VASP, in several spin states (r²SCAN, r²SCAN+rVV10, PBEsol, RPBE) (1 atoms): 46 s on 16 vCPUs (AMD EPYC).", "r²SCAN single point in VASP, with Bader's charges by critic2 (132 atoms): 262 s on 32 vCPUs (AMD EPYC)."]}